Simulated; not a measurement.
{"formula": "Ba4In5", "space_group": "P6_3/mmc", "property": "magnetic ground state among collinear orders", "method": {"name": "r²SCAN", "program": "dft", "known_error": "On metals with no moment on V to Ni or in an f shell in our tests, it told rightly whether a magnet has a net moment or is an antiferromagnet in 4 of 7, gave moments to 7 of 18 that have no magnetic order, and made weak magnets' moments several times too large. Its competing phases and elements may have used any of our builds. Put on one zero, their energies agreed within 0.13 meV per atom in nine of ten, but about one magnetic run in fifty ended in another state."}, "notes": ["The moments are spins alone, and a site's is that within a sphere whose radius is about 0.4 of its atom's shortest bond.", "A label such as Ba1 counts that element's sites, in the structure's order."], "caution": "Some of these results are doubtful; see the notes after them.", "structure": {"cell": {"a": 6.44, "c": 18.445}, "sites": [["Ba", "4e", 0, 0, 0.143], ["Ba", "4f", "1/3", "2/3", 0.0727], ["In", "4f", "1/3", "2/3", 0.6221], ["In", "6h", 0.4938, 0.9876, 0.25]], "relaxed_in": "r²SCAN", "starting_structure": "a guess, made by putting other elements into another crystal's structure, and relaxing or resizing it with learned potentials"}, "values": {"magnetic_order": "ferromagnetic", "kind_of_order_is_decided_in_this_method": false, "net_moment_μB_per_formula_unit": 0.84, "magnetisation_T": 0.029, "site_moments_μB": {"Ba1": 0.06, "Ba2": 0.04}, "spin_polarisation_at_fermi_level_percent": -2, "list_of_orders": [{"order": "parallel spins", "energy_meV_per_magnetic_atom": 0}, {"order": "no moments", "energy_meV_per_magnetic_atom": 11.7}]}, "ground_state": {"method": "r²SCAN", "program": "dft", "energy_above_hull_meV_per_atom": 41}, "notes_on_the_results": {"notes": ["By their coarse meshes of k-points, the list's energies can be several meV off.", "The polarisation is averaged over about 0.1 eV, and is negative since it favours the minority spin.", "The magnetic order is undecided, since a rougher run with opposed spins, which are slight within the atomic spheres, ended near or below parallel spins and wasn't followed up. The values are for the lowest of the other states. DFT often gives a metal weak moments that the real one lacks, so this one's may not be real.", "No state is clearly lower than this one, of those found from eight collinear starts. The list's distances and energies, per Ba, are from rougher runs with fewer k-points, on the structure relaxed from parallel spins. With the two compared states relaxed and with the full k-points, the best other state lies 7.7 meV per Ba higher. Most of the moment lies outside the spheres of the atoms that count as magnetic, so these energies aren't couplings between those atoms' spins. One rougher run, whose opposed spins are slight within the atomic spheres, ended 1.2 meV per Ba above parallel spins, and isn't counted among the other states. So parallel spins may lead by less or not at all."]}}